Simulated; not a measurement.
{"material": "Pnma CuSbS₂(001) on R-3m Ge₄As₂Te₇(0001)", "family": "junctions of semiconductors and insulators", "design": {"substrate": "Ge4As2Te7", "film": "CuSbS2", "fit": 1}, "method": "One abrupt interface between two stoichiometric slabs in vacuum, at 0 K, with the film strained to the substrate. Indices are on the axes of each space group's standard setting. Each crystal was relaxed beforehand in r²SCAN+rVV10 in VASP. The learned potential PET-MAD ranked its faces and endings, and with D3 chose the arrangement, and but for magnetic metals and some other magnets set the film's thinning and inner displacements and each slab's far face, which DFT holds as they are. r²SCAN+rVV10 in our DFT code (PAW, 480 eV, dipole correction) relaxed up to 6 Å on each side of the interface, and the same atoms of each slab alone, for up to three pairs of endings. The values are those of the pair with the highest work of separation less the cost of its two cuts, which is the potential's less what the bare slabs gain in DFT. Band edges are those of the unstrained bulk crystals in HSE06, plus any spin–orbit shift, lined up by the atoms' potentials in each slab's middle, and followed to the interface along any field there. The spin–orbit shifts of Ge₄As₂Te₇ are HSE06's own, on that build. They're how far the whole zone's edges move, against the mean potential, when the coupling is turned on. The spin–orbit shifts of CuSbS₂ are from r²SCAN in VASP. For CuSbS₂, VASP's first run ended with a residual of over 0.02 in its density, so the shifts are a second's, which left the kinetic energy's density unmixed.", "check_against_measurements": {"summary": "The valence offsets were compared with published measurements on 103 pairs, whatever face was measured, and the conduction offsets on 40, many of them derived from measured gaps. They were 0.91 and 0.93 eV off (root mean square). Half of the valence offsets were within 0.38 eV, but 19 missed by over 1 eV, and the worst by 3.9 eV. Sorted afterwards, those with a face that is said to be made neutral by a partly filled plane, or with a warning of a field, did no better than predicting no change, and those with a gap of over 6 eV were about 1.2 eV off. The work and the dipole are unchecked. About a fifth of the library was added after this comparison: most of its magnets, ordered alloys and semimetals, every crystal of over 24 atoms, and those with Pr, Nd or a noble gas.", "properties": {"valence offset": {"bar": "missed, with a mean error in a change of 0.92 eV, against a bar of 0.35 and 1.76 for predicting no change", "least_change_taken_as_resolved": "0.95 eV"}, "conduction offset": {"bar": "missed, with a mean error in a change of 0.70 eV, against a bar of 0.35 and 1.42 for predicting no change", "least_change_taken_as_resolved": "0.95 eV"}}}, "known_limit": "Our DFT code often warns that a k-mesh, which is shifted off Γ, lacks the crystal's symmetry. For 107 bulk crystals with that warning, the HSE06 gaps were within 0.1 eV of VASP's. Its effect on the slabs is untested.", "warnings": ["Nothing tests how far the two crystals would react in time, or whether this interface could be grown. Other faces, endings or oxygen contents can give very different values."], "caution": "Some of these results are doubtful; see the notes after them.", "substrate": {"formula": "Ge4As2Te7", "space_group": "R-3m", "lattice_lengths_A": [4.142, 4.142, 70.963], "face": "(0001)", "cells_in_the_ending": 1, "outer_planes_before_relaxing": "Te, As at 1.5 Å", "on_the_relaxed_bare_face": "each element's outermost atom lies at a depth of 0.0 Å for Te, 1.5 Å for As and 5.0 Å for Ge", "hse06_gap_eV": 0.12, "r2scan_rvv10_gap_without_spin_orbit_coupling_eV": 0.11, "spin_orbit_coupling_included": true, "bare_ionisation_energy_eV": 4.47, "bare_electron_affinity_eV": 4.35}, "film": {"formula": "CuSbS2", "space_group": "Pnma", "lattice_lengths_A": [6.042, 3.769, 14.415], "face": "(001)", "cells_in_the_ending": 1, "outer_planes_before_relaxing": "Sb, S at 0.5 Å, CuS at 1.6 Å", "on_the_relaxed_bare_face": "each element's outermost atom lies at a depth of 0.0 Å for Sb, 0.3 Å for S and 1.5 Å for Cu", "note": "The lattice lengths are the unstrained crystal's, and the bare levels the strained film's.", "hse06_gap_eV": 1.6, "r2scan_rvv10_gap_without_spin_orbit_coupling_eV": 1.0, "spin_orbit_coupling_included": true, "bare_ionisation_energy_eV": 5.18, "bare_electron_affinity_eV": 3.58}, "fit": "2 cells of CuSbS₂(001) on 3 of Ge₄As₂Te₇(0001), with [110] along [10-10], in 44.6 Å² and 103 atoms; the film is strained by +2.8% and −4.8% in the plane and +2.0% along its normal", "values": {"valence_offset_eV": -0.7, "conduction_offset_eV": 0.77, "work_of_separation_J_per_m2": 0.36, "shortest_distance_across_A": 3.47, "interface_dipole_eV": 0.0, "alignment": "straddling (type I), with the lower conduction edge in Ge₄As₂Te₇ and the higher valence edge in Ge₄As₂Te₇"}, "standard_errors": {}, "definitions": {"valence_offset_eV": "The film's valence edge less the substrate's.", "conduction_offset_eV": "The film's conduction edge less the substrate's.", "work_of_separation_J_per_m2": "The energy to part the interface into two relaxed slabs, with the film still strained.", "shortest_distance_across_A": "The shortest distance between an atom of the substrate and one of the film.", "interface_dipole_eV": "How far joining raises the film's levels against the substrate's, from where a common vacuum level puts them."}, "search": ["the learned potential PET-MAD, with D3's dispersion, relaxed 32 placings of 2 pairs of endings, and has a work of separation of 0.38 J/m² for this one", "Ge₄As₂Te₇ ends, before relaxing and in one cell of its face, in Te, As at 1.5 Å", "CuSbS₂ ends, before relaxing and in one cell of its face, in Sb, S at 0.5 Å, CuS at 1.6 Å"], "other_endings": ["in the same DFT with CuSbS₂ ending in CuS, S at 1.2 Å, Sb at 1.7 Å, which ranks 0.05 J/m² behind: valence offset −0.91 eV, conduction offset +0.56 eV, dipole +0.35 eV and work of separation 0.38 J/m², with a bare ionisation energy of 5.74 eV for CuSbS₂ and Cu–Te nearest across (its joined cell's furthest atom, of Cu, moved 0.59 Å)"], "bonding": "shortest distance across 3.47 Å (Sb–Te, the film's atom first); contacts within 1.17 times their covalent radii and 0.7 Å of both atoms' shortest: none", "structure": {"cell_A": [[0.0, 7.175, 0.0], [-6.213, -3.587, 0.0], [0.0, 0.0, 64.0]], "symbols": "Te As Te Ge Te Ge Te Ge Te Ge Te As Te Te As Te Ge Te Ge Te Ge Te Ge Te As Te Te As Te Ge Te Ge Te Ge Te Ge Te As Te Sb S Cu S S Cu S Sb Sb S Cu S S Cu S Sb Sb S Cu S S Cu S Sb Sb S Cu S S Cu S Sb Sb S Cu S S Cu S Sb Sb S Cu S S Cu S Sb Sb S Cu S S Cu S Sb Sb S Cu S S Cu S Sb", "substrate_atoms": 39, "positions_from_the_learned_potential_A": [[-6.21, -3.59, 6.59], [-4.14, 2.39, 8.13], [-2.07, 1.2, 9.96], [-4.14, 0.0, 11.63], [-4.14, 2.39, 13.42], [-2.07, 1.2, 15.14], [-4.14, 0.0, 16.9], [-4.14, 2.39, 18.66], [-2.07, 1.2, 20.37], [-2.07, 3.59, 22.17], [-4.14, 2.4, 23.84], [-2.01, 1.17, 25.68], [-0.0, 0.01, 27.24], [-2.07, 3.59, 6.59], [-6.21, -1.2, 8.13], [-4.14, 4.78, 9.96], [-6.21, -3.59, 11.63], [-6.21, -1.2, 13.42], [-4.14, -2.39, 15.14], [0.0, 0.0, 16.9], [-6.21, -1.2, 18.66], [-4.14, 4.78, 20.37], [-4.14, -0.0, 22.17], [-0.02, 2.39, 23.84], [-4.12, 4.72, 25.69], [-2.08, 3.61, 27.23], [-4.14, 0.0, 6.59], [-2.07, 5.98, 8.13], [-6.21, 1.2, 9.96], [-2.07, 3.59, 11.63], [-2.07, -1.2, 13.42], [0.0, 4.78, 15.14], [-2.07, 3.59, 16.9], [-2.07, 5.98, 18.66], [-0.0, 4.78, 20.37], [-0.0, 7.17, 22.17], [-2.08, -1.18, 23.85], [-0.04, 4.79, 25.7], [-4.18, -0.02, 27.18], [-2.68, 2.61, 57.41], [-4.62, -0.75, 57.06], [-2.66, -0.94, 55.91], [-1.53, 1.02, 55.77], [-3.08, -1.64, 53.77], [-1.1, 1.75, 53.68], [-3.07, 1.92, 52.54], [-4.3, -0.16, 52.07], [-1.02, 1.83, 50.18], [-2.24, -0.25, 49.7], [-4.22, -0.08, 48.55], [-2.24, 3.32, 48.47], [-3.79, 0.62, 46.43], [-2.66, 2.61, 46.35], [-0.69, 2.43, 45.19], [-2.57, -0.87, 44.72], [-2.75, 2.53, 42.82], [-4.63, -0.77, 42.35], [-2.65, -0.94, 41.2], [-1.52, 1.04, 41.11], [-3.08, -1.65, 39.08], [-1.1, 1.75, 38.99], [-3.07, 1.92, 37.84], [-4.3, -0.16, 37.37], [-1.02, 1.83, 35.47], [-2.24, -0.25, 35.0], [-4.2, -0.07, 33.83], [-2.25, 3.29, 33.76], [-3.79, 0.67, 31.72], [-2.63, 2.63, 31.59], [-0.68, 2.42, 30.47], [-2.59, -0.94, 30.13], [-5.79, -2.77, 57.41], [-1.51, 4.64, 57.06], [-5.77, 0.85, 55.91], [-4.64, 2.81, 55.77], [-6.19, 0.15, 53.77], [-4.2, 3.54, 53.68], [-6.18, -3.46, 52.54], [-1.19, 5.22, 52.07], [-4.12, 3.62, 50.18], [-5.35, 1.54, 49.7], [-1.11, 5.3, 48.55], [-5.35, -2.06, 48.47], [-0.69, 6.0, 46.43], [-5.77, -2.78, 46.35], [-3.8, 4.23, 45.19], [-5.67, 0.93, 44.72], [-5.85, -2.85, 42.82], [-1.52, 4.61, 42.35], [-5.76, 0.85, 41.2], [-4.63, 2.83, 41.11], [-6.18, 0.14, 39.08], [-4.2, 3.54, 38.99], [-6.18, -3.46, 37.84], [-1.19, 5.22, 37.37], [-4.12, 3.62, 35.47], [-5.35, 1.54, 35.0], [-1.12, 5.27, 33.89], [-5.34, -2.06, 33.78], [-0.69, 6.05, 31.83], [-5.77, -2.75, 31.63], [-3.82, 4.21, 30.49], [-5.77, 0.92, 30.14]], "relaxed_positions_A": [[-6.21, -3.59, 6.59], [-4.14, 2.39, 8.13], [-2.07, 1.2, 9.96], [-4.14, 0.0, 11.63], [-4.14, 2.39, 13.42], [-2.07, 1.2, 15.14], [-4.14, 0.0, 16.9], [-4.14, 2.39, 18.66], [-2.07, 1.2, 20.37], [-2.07, 3.59, 22.17], [-4.14, 2.4, 23.85], [-1.99, 1.18, 25.67], [0.02, 0.0, 27.24], [-2.07, 3.59, 6.59], [-6.21, -1.2, 8.13], [-4.14, 4.78, 9.96], [-6.21, -3.59, 11.63], [-6.21, -1.2, 13.42], [-4.14, -2.39, 15.14], [0.0, 0.0, 16.9], [-6.21, -1.2, 18.66], [-4.14, 4.78, 20.37], [-4.14, 0.0, 22.17], [-0.02, 2.38, 23.85], [-4.11, 4.72, 25.7], [-2.07, 3.6, 27.24], [-4.14, 0.0, 6.59], [-2.07, 5.98, 8.13], [-6.21, 1.2, 9.96], [-2.07, 3.59, 11.63], [-2.07, -1.2, 13.42], [0.0, 4.78, 15.14], [-2.07, 3.59, 16.9], [-2.07, 5.98, 18.66], [0.0, 4.78, 20.37], [0.0, 7.17, 22.17], [-2.08, -1.18, 23.86], [-0.03, 4.8, 25.72], [-4.17, -0.01, 27.2], [-2.68, 2.61, 57.41], [-4.63, -0.75, 57.06], [-2.67, -0.95, 55.91], [-1.54, 1.01, 55.77], [-3.09, -1.65, 53.77], [-1.1, 1.74, 53.68], [-3.08, 1.92, 52.55], [-4.31, -0.16, 52.08], [-1.02, 1.83, 50.18], [-2.25, -0.26, 49.7], [-4.22, -0.09, 48.55], [-2.25, 3.31, 48.47], [-3.8, 0.62, 46.43], [-2.67, 2.6, 46.35], [-0.7, 2.43, 45.2], [-2.57, -0.87, 44.72], [-2.75, 2.52, 42.82], [-4.63, -0.77, 42.35], [-2.66, -0.95, 41.2], [-1.53, 1.04, 41.11], [-3.08, -1.65, 39.08], [-1.1, 1.74, 38.99], [-3.08, 1.92, 37.84], [-4.31, -0.16, 37.37], [-1.02, 1.83, 35.47], [-2.25, -0.26, 35.0], [-4.2, -0.06, 33.8], [-2.25, 3.29, 33.76], [-3.78, 0.67, 31.69], [-2.63, 2.64, 31.6], [-0.68, 2.4, 30.47], [-2.59, -0.97, 30.14], [-5.79, -2.78, 57.41], [-1.52, 4.63, 57.06], [-5.78, 0.84, 55.91], [-4.64, 2.81, 55.77], [-6.19, 0.15, 53.77], [-4.21, 3.54, 53.68], [-6.18, -3.46, 52.55], [-1.2, 5.22, 52.08], [-4.13, 3.62, 50.18], [-5.35, 1.53, 49.7], [-1.11, 5.29, 48.55], [-5.36, -2.07, 48.47], [-0.69, 6.0, 46.43], [-5.78, -2.78, 46.35], [-3.8, 4.22, 45.2], [-5.68, 0.92, 44.72], [-5.86, -2.86, 42.82], [-1.53, 4.61, 42.35], [-5.77, 0.85, 41.2], [-4.64, 2.83, 41.11], [-6.19, 0.14, 39.08], [-4.21, 3.54, 38.99], [-6.18, -3.46, 37.84], [-1.2, 5.22, 37.37], [-4.13, 3.62, 35.47], [-5.35, 1.53, 35.0], [-1.13, 5.26, 33.88], [-5.34, -2.05, 33.78], [-0.68, 6.05, 31.83], [-5.76, -2.75, 31.67], [-3.84, 4.2, 30.49], [-5.78, 0.9, 30.14]], "largest_force_eV_per_A": 0.017}, "notes_on_the_results": {"warnings": ["Spin–orbit coupling may close or invert Ge₄As₂Te₇'s gap, so its edges may be out by a few tenths of an eV.", "Alone, the slab of CuSbS₂ has states deep in its gap, as a face that isn't fully reconstructed does. Its bare levels, the dipole and the work may therefore be far from a real surface's, and so may the line-up where the crystals hardly bond.", "The comparison with measurements had no search of the whole zone, and took every spin–orbit shift from r²SCAN, so it doesn't test how the edges of Ge₄As₂Te₇ are found here."]}, "run_times": ["structure search with the learned potential PET-MAD and D3 (103 atoms): 236 s on 16 vCPUs (AMD EPYC).", "r²SCAN+rVV10 potentials and edges of a bulk crystal in our DFT code, 2 runs (13 to 16 atoms): 7 to 8 s each on 16 vCPUs (AMD EPYC).", "HSE06 band edges of a bulk crystal in our DFT code, 2 runs (13 to 16 atoms): 11 to 43 s each on 16 vCPUs (AMD EPYC).", "r²SCAN+rVV10 relaxation of a slab in our DFT code, 5 runs (39 to 103 atoms): 123 to 1,096 s each on 16 vCPUs (Intel Xeon).", "r²SCAN+rVV10 single point of a slab in our DFT code, 5 runs (39 to 103 atoms): 21 to 329 s each on 16 vCPUs (AMD EPYC, Intel Xeon).", "HSE06 band edges of Ge₄As₂Te₇, at listed points and over the zone, in our DFT code (13 atoms): 103 s on 16 vCPUs (AMD EPYC).", "HSE06 band edges of Ge₄As₂Te₇ over the zone, without and with spin–orbit coupling, each started from r²SCAN, in our DFT code (13 atoms): 436 s on 16 vCPUs (Intel Xeon).", "HSE06 band edges of CuSbS₂, at listed points and over the zone, in our DFT code (16 atoms): 25 s on 16 vCPUs (AMD EPYC)."]}